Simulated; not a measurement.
{"formula": "Zr2O3", "space_group": "Pnma", "property": "Bader charges", "method": {"name": "r²SCAN, with Bader's analysis of the density", "program": "our DFT code", "known_error": "In our tests on over 100 crystals, our DFT code's and VASP's mean charges of an element differed by 0.01 e in the median, and by about 0.3 e at most, in perchlorates, where our DFT code's match a calculation with all the electrons."}, "notes": ["Sites are numbered by element in the order of the structure's list, and are given only where an element's atoms differ by 0.05 e or more.", "A Bader charge is not an oxidation state: in a salt it's usually smaller, and in an alloy it also counts how the atoms share the space.", "Our own script averages the atoms' charges, and gives any maximum of the density on a bond between two like atoms of a non-metal or metalloid to those atoms."], "caution": "The crystal's structure or ground state is in some doubt; see the notes after the results.", "values": {"mean_charges_e": {"Zr": 2.07, "O": -1.38}, "charges_of_unlike_sites_e": {"Zr1": 1.94, "Zr2": 2.2}, "mean_basin_volumes_Å3": {"Zr": 11.5, "O": 10.9}}, "structure": {"cell": {"a": 8.327, "b": 3.063, "c": 8.753}, "sites": [["Zr", "4c", 0.0284, 0.25, 0.1834], ["Zr", "4c", 0.195, 0.25, 0.521], ["O", "4c", 0.1265, 0.25, 0.9481], ["O", "4c", 0.296, 0.25, 0.192], ["O", "4c", 0.4412, 0.25, 0.8795]], "relaxed_in": "r²SCAN", "starting_structure": "a guess, made by putting other elements into another crystal's structure, and relaxing or resizing it with learned potentials"}, "ground_state": {"method": "r²SCAN", "program": "our DFT code", "energy_above_hull_meV_per_atom": 49, "magnetic_order": "none"}, "notes_on_the_results": {"notes": ["The remaining notes are on the crystal's structure and ground state.", "In r²SCAN, a gap as narrow as this crystal's is often half the real one, or less."]}, "run_times": {"this_property": ["Our DFT code, r²SCAN single point with Bader charges (20 atoms, 162 k-points): 27 s on 4 vCPUs (AMD EPYC)."]}}